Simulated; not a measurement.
{"formula": "SrY3Ir8", "space_group": "R3m", "property": "Bader charges", "method": {"name": "r²SCAN, with Bader's analysis of the density", "program": "our DFT code", "known_error": "In our tests on over 100 crystals, our DFT code's and VASP's mean charges of an element differed by 0.01 e in the median, and by about 0.3 e at most, in perchlorates, where our DFT code's match a calculation with all the electrons."}, "notes": ["A Bader charge is not an oxidation state: in a salt it's usually smaller, and in an alloy it also counts how the atoms share the space.", "Our own script averages the atoms' charges, and gives any maximum of the density on a bond between two like atoms of a non-metal or metalloid to those atoms.", "Electrons between the atoms, as in an electride, count as an atom's unless the density has a maximum there.", "The values leave out spin–orbit coupling."], "values": {"mean_charges_e": {"Sr": 1.28, "Y": 1.76, "Ir": -0.82}, "mean_basin_volumes_Å3": {"Sr": 15.2, "Y": 14.1, "Ir": 20.0}}, "structure": {"cell": {"a": 5.357, "c": 26.255}, "sites": [["Sr", "3a", 0, 0, 0], ["Y", "3a", 0, 0, 0.1244], ["Y", "3a", 0, 0, 0.5007], ["Y", "3a", 0, 0, 0.6264], ["Ir", "3a", 0, 0, 0.3129], ["Ir", "3a", 0, 0, 0.813], ["Ir", "9b", 0.1657, 0.8343, 0.3979], ["Ir", "9b", 0.1679, 0.8321, 0.8947]], "relaxed_in": "r²SCAN", "starting_structure": "a guess, made by putting other elements into a known structure and scaling its cell"}, "ground_state": {"method": "r²SCAN", "program": "our DFT code", "energy_above_hull_meV_per_atom": 17, "magnetic_order": "none"}, "run_times": {"this_property": ["Our DFT code, r²SCAN single point with Bader charges (12 atoms, 500 k-points): 58 s on 4 vCPUs (AMD EPYC)."]}}